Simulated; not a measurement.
{"series": "Thermal ALD on Mo₅Si₃(110) with SiH3Cl", "what_changes": "the metal's precursor", "about": "These values are gathered from the members' own records, and the series may have further members that aren't given here. A pair of members is compared in the methods that have both. The methods disagree on it if two put it in opposite orders, each by more than any stated margin, and it's otherwise too close to tell if one is within that margin. Signs are counted likewise. A percentage is null where the mean size is within the margin. Agreement between methods doesn't show that they're right.", "quantities": [{"quantity": "the lowest temperature at which the precursor by itself goes on depositing its metal, or a carbide, nitride, oxide or phosphide of it, in K", "methods_and_checks": ["Our own mean-field simulations of thermal ALD on one face of the film, every 25 °C from 50 to 650 °C, with rate constants from plane-wave DFT: rev-vdW-DF2's structures and vibrations, and each functional's single points. Doses are 10 Pa of the precursor for 2 s and 100 Pa of each co-reactant for 10 s. optB88-vdW is close kin to rev-vdW-DF2, and RPBE has no dispersion, which can give a molecule a false barrier to landing. The model has only the film's own surface and buries free carbon only where a quantity says so, so it can miss the decomposition that ends a real window. It assumes that by-products never return, so that an uphill cycle can run, that a dose of Si or B limits itself, and that just one layer of a compound film can react in a cycle, and mixes freely. It also assumes that H and a co-reactant's own species don't crowd the precursor's, though in DFT's layers they do. Many windows rest on that, so a note gives rev-vdW-DF2's value with shared crowding where it differs. Each cycle has its own list of steps, whose choice can change a carbon-bearing precursor's growth hundreds of times, and decide whether there is any. A full layer can jam, since a step's products need their whole size in it, which can give a false lack of growth. Growth can be very sensitive to those sizes: making one residue 7% smaller cut one cycle's a hundredfold, and giving fragments that differ only in H their own sizes, in place of one, moved some onsets by over 200 K, in several functionals alike. Growth counts as the film's where it's near its composition, the precursor doesn't go on depositing with its residues, and no one foreign solid stays favoured, with over one atom a nm² of its foreign elements on the face, through all the doses (in unlimited growth, the precursor's) of the last cycle, or of most of the last ones where they swing. One usually is after some dose, so a real film may be impure. Growth doesn't count as self-limited where a longer dose of the precursor, or of a co-reactant with Al or Zn, was found to raise the deposit steeply, to several layers. All four functionals put every checked deposition from a halide, a carbonyl or RuO4 too far uphill, by about half of its enthalpy's mean size, so a lack of growth, or etching, may be false even where they agree. This model missed our pass mark against published processes (70% of each outcome right, and temperatures within 50 K, better than guessing their median and 75% in order). So did an earlier version, whose cases guided its changes. It ran at its own doses, on flat faces, and is fitted to no case, but wasn't built blind to any. Growth counted, self-limited or not, at any temperature that the paper tried, unless one foreign solid stayed favoured. The figures are rev-vdW-DF2's. Its new cases are too few for a pass. Of 6 processes that grew the metal, it grew it in 3, but all of those are just old cases with one more dose. In 6 that grew an oxide or a nitride, it grew no metal, but nothing else either. For 7 precursors, its temperatures of decomposition were a mean 219 K from the published ones (42% of the absolute temperature; +162 K with its sign), or 120 K (23%; +40 K) if their carbon can become graphite, against 85 K for guessing their median. Many of the published ones are only upper bounds, and one is disputed. On the old cases, which are no test of the changes, it grew the metal in 19 of the 24 that did (RPBE in 4, and rev-vdW-DF2 in 2 if every adsorbate crowds every other), and wrongly in 3 of the 11 that didn't. It was off by 78 K (16%; +58 K) in 18 lowest reported temperatures of growth, against 47 K for guessing, and by 267 K (50%; +255 K) in 8 of decomposition, or 126 K (24%; +37 K) with graphite, against 86 K. Temperatures outside 50 to 650 °C count as those ends, and without graphite 9 of the 15 precursors didn't decompose below 650 °C. Most of the processes that grew the metal burn the ligands of Ru, Rh or Ir, and none confirms the model's growth from a chloride, or of a silicide or an aluminide. The model also missed our pass mark on published processes for Co, Cu, Ni, Pt, W and four nitrides, with no silicide or aluminide among them. They were listed beforehand, but the model was then changed after runs on closely related cycles, and a few weren't calculated. In rev-vdW-DF2 it grew the metal in 13 of 15 that did (7 if every adsorbate crowds every other, and 4 in RPBE), though two of those were only a Cu precursor's own decomposition. The count stayed at 13 until more of nitrogen's steps were added, which made it 14, but that came after these results had been seen, so the gain is no test. It grew the metal in just 2 of 12 more that had been set aside as poorer tests. It grew a conducting nitride in 2 of 10 that did, and only from 450 °C. Of 28 that gave an oxide, another nitride or nothing, it wrongly grew the conductor in 11 (4 with that crowding), and nothing in 14. With O₂ or O₃ as the only co-reactant, all 12 processes of Co, Cu, Ni and W really gave oxides, but it gave the metal in 7. It was off by a mean 122 K (23% of the absolute temperature; +89 K with its sign) in 11 lowest reported temperatures of growth, most of all on the nitrides, against 79 K for guessing their median. In 11 temperatures of decomposition, many only bounds and none on Cu or Ni, it was off by 264 K (51%; +264 K), or 135 K (26%; +84 K) with graphite, against 66 K. Those figures count as 650 °C the 2 that didn't grow below that, and the 7 that didn't decompose (1 with graphite)."], "members": [{"member": "Mo((CH3)3CN)2(N(CH3)2)2", "note": "No temperature can be given in RPBE. Any metal from the precursor by itself grows at this compound face's rates, though it would soon cover the face, so such growth may be false. The precursor's carbon has no sink in the model's main runs, so any that stays shuts the face, and limits the growth by assumption. A lack of deposition by the precursor alone, or a window's upper end, is therefore no sign that it's stable. In the other limit, if its carbon can also become graphite with no barrier, which may be too easy, the precursor alone first goes on depositing at 475 °C in rev-vdW-DF2. Only bare C atoms and chains become graphite, so any other fragments can jam the face, and delay that by over 100 K. Near or below the simulated amounts of N*, DFT's layers rebuild the face or react, so their saturation is unsure, and a real face may go on reacting.", "rev-vdW-DF2": 748.0, "r²SCAN+rVV10": 848.0, "optB88-vdW": 798.0}, {"member": "Mo(C6H6)2", "note": "No temperature can be given in rev-vdW-DF2, r²SCAN+rVV10, optB88-vdW and RPBE. The precursor's carbon has no sink in the model's main runs, so any that stays shuts the face, and limits the growth by assumption. A lack of deposition by the precursor alone, or a window's upper end, is therefore no sign that it's stable. In the other limit, if its carbon can also become graphite with no barrier, which may be too easy, the precursor alone first goes on depositing at 500 °C in rev-vdW-DF2. Only bare C atoms and chains become graphite, so any other fragments can jam the face, and delay that by over 100 K."}, {"member": "Mo(CO)6", "note": "No temperature can be given in RPBE. Any metal from the precursor by itself grows at this compound face's rates, though it would soon cover the face, so such growth may be false. The precursor's carbon has no sink in the model's main runs, so any that stays shuts the face, and limits the growth by assumption. A lack of deposition by the precursor alone, or a window's upper end, is therefore no sign that it's stable. In the other limit, if its carbon can also become graphite with no barrier, which may be too easy, the precursor alone first goes on depositing at 450 °C in rev-vdW-DF2. Only bare C atoms and chains become graphite, so any other fragments can jam the face, and delay that by over 100 K.", "rev-vdW-DF2": 723.0, "r²SCAN+rVV10": 648.0}, {"member": "Mo(N(CH3)2)4", "note": "No temperature can be given in RPBE. Any metal from the precursor by itself grows at this compound face's rates, though it would soon cover the face, so such growth may be false. The precursor's carbon has no sink in the model's main runs, so any that stays shuts the face, and limits the growth by assumption. A lack of deposition by the precursor alone, or a window's upper end, is therefore no sign that it's stable. In the other limit, if its carbon can also become graphite with no barrier, which may be too easy, the precursor alone first goes on depositing at 200 °C in rev-vdW-DF2. Only bare C atoms and chains become graphite, so any other fragments can jam the face, and delay that by over 100 K.", "rev-vdW-DF2": 473.0, "r²SCAN+rVV10": 498.0, "optB88-vdW": 473.0}, {"member": "MoBr4", "note": "None up to 923 K in RPBE. Any metal from the precursor by itself grows at this compound face's rates, though it would soon cover the face, so such growth may be false. MoBr3 leaves as fast as its vapour pressure in the model allows at 400 °C in r²SCAN+rVV10. That rate is an upper bound, and the pressure can be several powers of ten off, so any etching, onset or end of growth there is unsure.", "rev-vdW-DF2": 823.0, "r²SCAN+rVV10": 873.0, "optB88-vdW": 798.0}, {"member": "MoCl4", "note": "None up to 923 K in rev-vdW-DF2, r²SCAN+rVV10, optB88-vdW and RPBE. MoCl3 leaves as fast as its vapour pressure in the model allows at 350 °C in r²SCAN+rVV10; 375 °C in optB88-vdW. That rate is an upper bound, and the pressure can be several powers of ten off, so any etching, onset or end of growth there is unsure."}, {"member": "MoCl5", "note": "None up to 923 K in rev-vdW-DF2, r²SCAN+rVV10, optB88-vdW and RPBE."}, {"member": "MoF5", "note": "None up to 923 K in rev-vdW-DF2, optB88-vdW and RPBE. Any metal from the precursor by itself grows at this compound face's rates, though it would soon cover the face, so such growth may be false. MoF4 leaves as fast as its vapour pressure in the model allows at 100 to 150 °C in rev-vdW-DF2; 200 to 275 °C in r²SCAN+rVV10; 150 to 225 °C in optB88-vdW. That rate is an upper bound, and the pressure can be several powers of ten off, so any etching, onset or end of growth there is unsure. Near or below the simulated amounts of F*, DFT's layers rebuild the face or react, so their saturation is unsure, and a real face may go on reacting.", "r²SCAN+rVV10": 523.0}, {"member": "MoF6", "note": "None up to 923 K in rev-vdW-DF2, r²SCAN+rVV10, optB88-vdW and RPBE. Near or below the simulated amounts of F*, DFT's layers rebuild the face or react, so their saturation is unsure, and a real face may go on reacting."}, {"member": "MoH2Cp2", "note": "No temperature can be given in rev-vdW-DF2, r²SCAN+rVV10, optB88-vdW and RPBE. The precursor's carbon has no sink in the model's main runs, so any that stays shuts the face, and limits the growth by assumption. A lack of deposition by the precursor alone, or a window's upper end, is therefore no sign that it's stable. In the other limit, if its carbon can also become graphite with no barrier, which may be too easy, the precursor alone first goes on depositing at 625 °C in rev-vdW-DF2. Only bare C atoms and chains become graphite, so any other fragments can jam the face, and delay that by over 100 K."}, {"member": "MoI4", "note": "Any metal from the precursor by itself grows at this compound face's rates, though it would soon cover the face, so such growth may be false. MoI3 leaves as fast as its vapour pressure in the model allows at 400 to 500 °C in rev-vdW-DF2; 425 to 550 °C in r²SCAN+rVV10; 425 to 500 °C in optB88-vdW. That rate is an upper bound, and the pressure can be several powers of ten off, so any etching, onset or end of growth there is unsure. In rev-vdW-DF2 MoI4's dose is over 10,000 times its vapour pressure at 50 to 75 °C, so it would probably just condense there. The model doesn't let it, so any growth there may be false.", "rev-vdW-DF2": 698.0, "r²SCAN+rVV10": 798.0, "optB88-vdW": 673.0, "RPBE": 623.0}, {"member": "MoO2Br2", "note": "None up to 923 K in rev-vdW-DF2, r²SCAN+rVV10, optB88-vdW and RPBE. MoOBr2 or SiO leaves as fast as its vapour pressure in the model allows at 550 to 575 °C in rev-vdW-DF2; 375 °C in r²SCAN+rVV10; 575 °C in optB88-vdW. That rate is an upper bound, and the pressure can be several powers of ten off, so any etching, onset or end of growth there is unsure. Near or below the simulated amounts of O*, DFT's layers rebuild the face or react, so their saturation is unsure, and a real face may go on reacting."}, {"member": "MoO2Cl2", "note": "None up to 923 K in rev-vdW-DF2, r²SCAN+rVV10, optB88-vdW and RPBE. MoOCl2 or SiO leaves as fast as its vapour pressure in the model allows at 550 to 575 °C in rev-vdW-DF2; 350 °C in r²SCAN+rVV10; 575 °C in optB88-vdW. That rate is an upper bound, and the pressure can be several powers of ten off, so any etching, onset or end of growth there is unsure. Near or below the simulated amounts of O*, DFT's layers rebuild the face or react, so their saturation is unsure, and a real face may go on reacting."}, {"member": "MoOCl4", "note": "None up to 923 K in rev-vdW-DF2, r²SCAN+rVV10, optB88-vdW and RPBE. Near or below the simulated amounts of O*, DFT's layers rebuild the face or react, so their saturation is unsure, and a real face may go on reacting."}]}, {"quantity": "the lowest temperature at which one dose of the precursor by itself leaves a C atom a nm² in broken ligands, in K", "methods_and_checks": ["Our own mean-field simulations of thermal ALD on one face of the film, every 25 °C from 50 to 650 °C, with rate constants from plane-wave DFT: rev-vdW-DF2's structures and vibrations, and each functional's single points. Doses are 10 Pa of the precursor for 2 s and 100 Pa of each co-reactant for 10 s. optB88-vdW is close kin to rev-vdW-DF2, and RPBE has no dispersion, which can give a molecule a false barrier to landing. The model has only the film's own surface and buries free carbon only where a quantity says so, so it can miss the decomposition that ends a real window. It assumes that by-products never return, so that an uphill cycle can run, that a dose of Si or B limits itself, and that just one layer of a compound film can react in a cycle, and mixes freely. It also assumes that H and a co-reactant's own species don't crowd the precursor's, though in DFT's layers they do. Many windows rest on that, so a note gives rev-vdW-DF2's value with shared crowding where it differs. Each cycle has its own list of steps, whose choice can change a carbon-bearing precursor's growth hundreds of times, and decide whether there is any. A full layer can jam, since a step's products need their whole size in it, which can give a false lack of growth. Growth can be very sensitive to those sizes: making one residue 7% smaller cut one cycle's a hundredfold, and giving fragments that differ only in H their own sizes, in place of one, moved some onsets by over 200 K, in several functionals alike. Growth counts as the film's where it's near its composition, the precursor doesn't go on depositing with its residues, and no one foreign solid stays favoured, with over one atom a nm² of its foreign elements on the face, through all the doses (in unlimited growth, the precursor's) of the last cycle, or of most of the last ones where they swing. One usually is after some dose, so a real film may be impure. Growth doesn't count as self-limited where a longer dose of the precursor, or of a co-reactant with Al or Zn, was found to raise the deposit steeply, to several layers. All four functionals put every checked deposition from a halide, a carbonyl or RuO4 too far uphill, by about half of its enthalpy's mean size, so a lack of growth, or etching, may be false even where they agree. This model missed our pass mark against published processes (70% of each outcome right, and temperatures within 50 K, better than guessing their median and 75% in order). So did an earlier version, whose cases guided its changes. It ran at its own doses, on flat faces, and is fitted to no case, but wasn't built blind to any. Growth counted, self-limited or not, at any temperature that the paper tried, unless one foreign solid stayed favoured. The figures are rev-vdW-DF2's. Its new cases are too few for a pass. Of 6 processes that grew the metal, it grew it in 3, but all of those are just old cases with one more dose. In 6 that grew an oxide or a nitride, it grew no metal, but nothing else either. For 7 precursors, its temperatures of decomposition were a mean 219 K from the published ones (42% of the absolute temperature; +162 K with its sign), or 120 K (23%; +40 K) if their carbon can become graphite, against 85 K for guessing their median. Many of the published ones are only upper bounds, and one is disputed. On the old cases, which are no test of the changes, it grew the metal in 19 of the 24 that did (RPBE in 4, and rev-vdW-DF2 in 2 if every adsorbate crowds every other), and wrongly in 3 of the 11 that didn't. It was off by 78 K (16%; +58 K) in 18 lowest reported temperatures of growth, against 47 K for guessing, and by 267 K (50%; +255 K) in 8 of decomposition, or 126 K (24%; +37 K) with graphite, against 86 K. Temperatures outside 50 to 650 °C count as those ends, and without graphite 9 of the 15 precursors didn't decompose below 650 °C. Most of the processes that grew the metal burn the ligands of Ru, Rh or Ir, and none confirms the model's growth from a chloride, or of a silicide or an aluminide. The model also missed our pass mark on published processes for Co, Cu, Ni, Pt, W and four nitrides, with no silicide or aluminide among them. They were listed beforehand, but the model was then changed after runs on closely related cycles, and a few weren't calculated. In rev-vdW-DF2 it grew the metal in 13 of 15 that did (7 if every adsorbate crowds every other, and 4 in RPBE), though two of those were only a Cu precursor's own decomposition. The count stayed at 13 until more of nitrogen's steps were added, which made it 14, but that came after these results had been seen, so the gain is no test. It grew the metal in just 2 of 12 more that had been set aside as poorer tests. It grew a conducting nitride in 2 of 10 that did, and only from 450 °C. Of 28 that gave an oxide, another nitride or nothing, it wrongly grew the conductor in 11 (4 with that crowding), and nothing in 14. With O₂ or O₃ as the only co-reactant, all 12 processes of Co, Cu, Ni and W really gave oxides, but it gave the metal in 7. It was off by a mean 122 K (23% of the absolute temperature; +89 K with its sign) in 11 lowest reported temperatures of growth, most of all on the nitrides, against 79 K for guessing their median. In 11 temperatures of decomposition, many only bounds and none on Cu or Ni, it was off by 264 K (51%; +264 K), or 135 K (26%; +84 K) with graphite, against 66 K. Those figures count as 650 °C the 2 that didn't grow below that, and the 7 that didn't decompose (1 with graphite)."], "members": [{"member": "Mo((CH3)3CN)2(N(CH3)2)2", "note": "None up to 923 K in RPBE. Perhaps lower in rev-vdW-DF2, r²SCAN+rVV10 and optB88-vdW. Any metal from the precursor by itself grows at this compound face's rates, though it would soon cover the face, so such growth may be false. The precursor's carbon has no sink in the model's main runs, so any that stays shuts the face, and limits the growth by assumption. A lack of deposition by the precursor alone, or a window's upper end, is therefore no sign that it's stable. In the other limit, if its carbon can also become graphite with no barrier, which may be too easy, the precursor alone first goes on depositing at 475 °C in rev-vdW-DF2. Only bare C atoms and chains become graphite, so any other fragments can jam the face, and delay that by over 100 K. Near or below the simulated amounts of N*, DFT's layers rebuild the face or react, so their saturation is unsure, and a real face may go on reacting.", "rev-vdW-DF2": 323.0, "r²SCAN+rVV10": 323.0, "optB88-vdW": 323.0}, {"member": "Mo(C6H6)2", "note": "None up to 923 K in RPBE. Perhaps lower in rev-vdW-DF2, r²SCAN+rVV10 and optB88-vdW. The precursor's carbon has no sink in the model's main runs, so any that stays shuts the face, and limits the growth by assumption. A lack of deposition by the precursor alone, or a window's upper end, is therefore no sign that it's stable. In the other limit, if its carbon can also become graphite with no barrier, which may be too easy, the precursor alone first goes on depositing at 500 °C in rev-vdW-DF2. Only bare C atoms and chains become graphite, so any other fragments can jam the face, and delay that by over 100 K.", "rev-vdW-DF2": 323.0, "r²SCAN+rVV10": 323.0, "optB88-vdW": 323.0}, {"member": "Mo(CO)6", "note": "None up to 923 K in rev-vdW-DF2, r²SCAN+rVV10, optB88-vdW and RPBE. Any metal from the precursor by itself grows at this compound face's rates, though it would soon cover the face, so such growth may be false. The precursor's carbon has no sink in the model's main runs, so any that stays shuts the face, and limits the growth by assumption. A lack of deposition by the precursor alone, or a window's upper end, is therefore no sign that it's stable. In the other limit, if its carbon can also become graphite with no barrier, which may be too easy, the precursor alone first goes on depositing at 450 °C in rev-vdW-DF2. Only bare C atoms and chains become graphite, so any other fragments can jam the face, and delay that by over 100 K."}, {"member": "Mo(N(CH3)2)4", "note": "None up to 923 K in RPBE. Perhaps lower in rev-vdW-DF2, r²SCAN+rVV10 and optB88-vdW. Any metal from the precursor by itself grows at this compound face's rates, though it would soon cover the face, so such growth may be false. The precursor's carbon has no sink in the model's main runs, so any that stays shuts the face, and limits the growth by assumption. A lack of deposition by the precursor alone, or a window's upper end, is therefore no sign that it's stable. In the other limit, if its carbon can also become graphite with no barrier, which may be too easy, the precursor alone first goes on depositing at 200 °C in rev-vdW-DF2. Only bare C atoms and chains become graphite, so any other fragments can jam the face, and delay that by over 100 K.", "rev-vdW-DF2": 323.0, "r²SCAN+rVV10": 323.0, "optB88-vdW": 323.0}, {"member": "MoH2Cp2", "note": "Perhaps lower in rev-vdW-DF2, r²SCAN+rVV10 and optB88-vdW. The precursor's carbon has no sink in the model's main runs, so any that stays shuts the face, and limits the growth by assumption. A lack of deposition by the precursor alone, or a window's upper end, is therefore no sign that it's stable. In the other limit, if its carbon can also become graphite with no barrier, which may be too easy, the precursor alone first goes on depositing at 625 °C in rev-vdW-DF2. Only bare C atoms and chains become graphite, so any other fragments can jam the face, and delay that by over 100 K.", "rev-vdW-DF2": 323.0, "r²SCAN+rVV10": 323.0, "optB88-vdW": 323.0, "RPBE": 773.0}], "agreement": {"margin": 25.0, "all methods but RPBE": {"on_each_member's_sign": {"agree": 4, "disagree": 0}, "on_each_pair's_order": {"agree": 0, "disagree": 0, "too_close_to_tell": 6}}, "all methods": {"on_each_member's_sign": {"agree": 4, "disagree": 0}, "on_each_pair's_order": {"agree": 0, "disagree": 0, "too_close_to_tell": 6}}, "r²SCAN+rVV10 against rev-vdW-DF2": {"on_each_member's_sign": {"agree": 4, "disagree": 0}, "on_each_pair's_order": {"agree": 0, "disagree": 0, "too_close_to_tell": 6}, "mean_difference": 0.0, "mean_absolute_difference_as_percent_of_the_mean_size": 0.0, "mean_absolute_difference_in_changes_between_members_as_percent_of_their_mean_size": null}, "optB88-vdW against rev-vdW-DF2": {"on_each_member's_sign": {"agree": 4, "disagree": 0}, "on_each_pair's_order": {"agree": 0, "disagree": 0, "too_close_to_tell": 6}, "mean_difference": 0.0, "mean_absolute_difference_as_percent_of_the_mean_size": 0.0, "mean_absolute_difference_in_changes_between_members_as_percent_of_their_mean_size": null}}}, {"quantity": "the lowest temperature at which the precursor by itself goes on depositing if its carbon can also become graphite with no barrier, in K", "methods_and_checks": ["Our own mean-field simulations of thermal ALD on one face of the film, every 25 °C from 50 to 650 °C, with rate constants from plane-wave DFT: rev-vdW-DF2's structures and vibrations, and each functional's single points. Doses are 10 Pa of the precursor for 2 s and 100 Pa of each co-reactant for 10 s. optB88-vdW is close kin to rev-vdW-DF2, and RPBE has no dispersion, which can give a molecule a false barrier to landing. The model has only the film's own surface and buries free carbon only where a quantity says so, so it can miss the decomposition that ends a real window. It assumes that by-products never return, so that an uphill cycle can run, that a dose of Si or B limits itself, and that just one layer of a compound film can react in a cycle, and mixes freely. It also assumes that H and a co-reactant's own species don't crowd the precursor's, though in DFT's layers they do. Many windows rest on that, so a note gives rev-vdW-DF2's value with shared crowding where it differs. Each cycle has its own list of steps, whose choice can change a carbon-bearing precursor's growth hundreds of times, and decide whether there is any. A full layer can jam, since a step's products need their whole size in it, which can give a false lack of growth. Growth can be very sensitive to those sizes: making one residue 7% smaller cut one cycle's a hundredfold, and giving fragments that differ only in H their own sizes, in place of one, moved some onsets by over 200 K, in several functionals alike. Growth counts as the film's where it's near its composition, the precursor doesn't go on depositing with its residues, and no one foreign solid stays favoured, with over one atom a nm² of its foreign elements on the face, through all the doses (in unlimited growth, the precursor's) of the last cycle, or of most of the last ones where they swing. One usually is after some dose, so a real film may be impure. Growth doesn't count as self-limited where a longer dose of the precursor, or of a co-reactant with Al or Zn, was found to raise the deposit steeply, to several layers. All four functionals put every checked deposition from a halide, a carbonyl or RuO4 too far uphill, by about half of its enthalpy's mean size, so a lack of growth, or etching, may be false even where they agree. This model missed our pass mark against published processes (70% of each outcome right, and temperatures within 50 K, better than guessing their median and 75% in order). So did an earlier version, whose cases guided its changes. It ran at its own doses, on flat faces, and is fitted to no case, but wasn't built blind to any. Growth counted, self-limited or not, at any temperature that the paper tried, unless one foreign solid stayed favoured. The figures are rev-vdW-DF2's. Its new cases are too few for a pass. Of 6 processes that grew the metal, it grew it in 3, but all of those are just old cases with one more dose. In 6 that grew an oxide or a nitride, it grew no metal, but nothing else either. For 7 precursors, its temperatures of decomposition were a mean 219 K from the published ones (42% of the absolute temperature; +162 K with its sign), or 120 K (23%; +40 K) if their carbon can become graphite, against 85 K for guessing their median. Many of the published ones are only upper bounds, and one is disputed. On the old cases, which are no test of the changes, it grew the metal in 19 of the 24 that did (RPBE in 4, and rev-vdW-DF2 in 2 if every adsorbate crowds every other), and wrongly in 3 of the 11 that didn't. It was off by 78 K (16%; +58 K) in 18 lowest reported temperatures of growth, against 47 K for guessing, and by 267 K (50%; +255 K) in 8 of decomposition, or 126 K (24%; +37 K) with graphite, against 86 K. Temperatures outside 50 to 650 °C count as those ends, and without graphite 9 of the 15 precursors didn't decompose below 650 °C. Most of the processes that grew the metal burn the ligands of Ru, Rh or Ir, and none confirms the model's growth from a chloride, or of a silicide or an aluminide. The model also missed our pass mark on published processes for Co, Cu, Ni, Pt, W and four nitrides, with no silicide or aluminide among them. They were listed beforehand, but the model was then changed after runs on closely related cycles, and a few weren't calculated. In rev-vdW-DF2 it grew the metal in 13 of 15 that did (7 if every adsorbate crowds every other, and 4 in RPBE), though two of those were only a Cu precursor's own decomposition. The count stayed at 13 until more of nitrogen's steps were added, which made it 14, but that came after these results had been seen, so the gain is no test. It grew the metal in just 2 of 12 more that had been set aside as poorer tests. It grew a conducting nitride in 2 of 10 that did, and only from 450 °C. Of 28 that gave an oxide, another nitride or nothing, it wrongly grew the conductor in 11 (4 with that crowding), and nothing in 14. With O₂ or O₃ as the only co-reactant, all 12 processes of Co, Cu, Ni and W really gave oxides, but it gave the metal in 7. It was off by a mean 122 K (23% of the absolute temperature; +89 K with its sign) in 11 lowest reported temperatures of growth, most of all on the nitrides, against 79 K for guessing their median. In 11 temperatures of decomposition, many only bounds and none on Cu or Ni, it was off by 264 K (51%; +264 K), or 135 K (26%; +84 K) with graphite, against 66 K. Those figures count as 650 °C the 2 that didn't grow below that, and the 7 that didn't decompose (1 with graphite)."], "members": [{"member": "Mo((CH3)3CN)2(N(CH3)2)2", "note": "No temperature can be given in RPBE. Any metal from the precursor by itself grows at this compound face's rates, though it would soon cover the face, so such growth may be false. The precursor's carbon has no sink in the model's main runs, so any that stays shuts the face, and limits the growth by assumption. A lack of deposition by the precursor alone, or a window's upper end, is therefore no sign that it's stable. In the other limit, if its carbon can also become graphite with no barrier, which may be too easy, the precursor alone first goes on depositing at 475 °C in rev-vdW-DF2. Only bare C atoms and chains become graphite, so any other fragments can jam the face, and delay that by over 100 K. Near or below the simulated amounts of N*, DFT's layers rebuild the face or react, so their saturation is unsure, and a real face may go on reacting.", "rev-vdW-DF2": 748.0, "r²SCAN+rVV10": 823.0, "optB88-vdW": 798.0}, {"member": "Mo(C6H6)2", "note": "No temperature can be given in RPBE. The precursor's carbon has no sink in the model's main runs, so any that stays shuts the face, and limits the growth by assumption. A lack of deposition by the precursor alone, or a window's upper end, is therefore no sign that it's stable. In the other limit, if its carbon can also become graphite with no barrier, which may be too easy, the precursor alone first goes on depositing at 500 °C in rev-vdW-DF2. Only bare C atoms and chains become graphite, so any other fragments can jam the face, and delay that by over 100 K.", "rev-vdW-DF2": 773.0, "r²SCAN+rVV10": 823.0, "optB88-vdW": 773.0}, {"member": "Mo(CO)6", "note": "No temperature can be given in RPBE. Any metal from the precursor by itself grows at this compound face's rates, though it would soon cover the face, so such growth may be false. The precursor's carbon has no sink in the model's main runs, so any that stays shuts the face, and limits the growth by assumption. A lack of deposition by the precursor alone, or a window's upper end, is therefore no sign that it's stable. In the other limit, if its carbon can also become graphite with no barrier, which may be too easy, the precursor alone first goes on depositing at 450 °C in rev-vdW-DF2. Only bare C atoms and chains become graphite, so any other fragments can jam the face, and delay that by over 100 K.", "rev-vdW-DF2": 723.0, "r²SCAN+rVV10": 648.0}, {"member": "Mo(N(CH3)2)4", "note": "No temperature can be given in RPBE. Any metal from the precursor by itself grows at this compound face's rates, though it would soon cover the face, so such growth may be false. The precursor's carbon has no sink in the model's main runs, so any that stays shuts the face, and limits the growth by assumption. A lack of deposition by the precursor alone, or a window's upper end, is therefore no sign that it's stable. In the other limit, if its carbon can also become graphite with no barrier, which may be too easy, the precursor alone first goes on depositing at 200 °C in rev-vdW-DF2. Only bare C atoms and chains become graphite, so any other fragments can jam the face, and delay that by over 100 K.", "rev-vdW-DF2": 473.0, "r²SCAN+rVV10": 498.0, "optB88-vdW": 473.0}, {"member": "MoH2Cp2", "note": "No temperature can be given in r²SCAN+rVV10 and RPBE. The precursor's carbon has no sink in the model's main runs, so any that stays shuts the face, and limits the growth by assumption. A lack of deposition by the precursor alone, or a window's upper end, is therefore no sign that it's stable. In the other limit, if its carbon can also become graphite with no barrier, which may be too easy, the precursor alone first goes on depositing at 625 °C in rev-vdW-DF2. Only bare C atoms and chains become graphite, so any other fragments can jam the face, and delay that by over 100 K.", "rev-vdW-DF2": 898.0, "optB88-vdW": 848.0}]}, {"quantity": "the width of the film's window of self-limited growth up to 400 °C, in K (25 for each temperature in it)", "methods_and_checks": ["Our own mean-field simulations of thermal ALD on one face of the film, every 25 °C from 50 to 650 °C, with rate constants from plane-wave DFT: rev-vdW-DF2's structures and vibrations, and each functional's single points. Doses are 10 Pa of the precursor for 2 s and 100 Pa of each co-reactant for 10 s. optB88-vdW is close kin to rev-vdW-DF2, and RPBE has no dispersion, which can give a molecule a false barrier to landing. The model has only the film's own surface and buries free carbon only where a quantity says so, so it can miss the decomposition that ends a real window. It assumes that by-products never return, so that an uphill cycle can run, that a dose of Si or B limits itself, and that just one layer of a compound film can react in a cycle, and mixes freely. It also assumes that H and a co-reactant's own species don't crowd the precursor's, though in DFT's layers they do. Many windows rest on that, so a note gives rev-vdW-DF2's value with shared crowding where it differs. Each cycle has its own list of steps, whose choice can change a carbon-bearing precursor's growth hundreds of times, and decide whether there is any. A full layer can jam, since a step's products need their whole size in it, which can give a false lack of growth. Growth can be very sensitive to those sizes: making one residue 7% smaller cut one cycle's a hundredfold, and giving fragments that differ only in H their own sizes, in place of one, moved some onsets by over 200 K, in several functionals alike. Growth counts as the film's where it's near its composition, the precursor doesn't go on depositing with its residues, and no one foreign solid stays favoured, with over one atom a nm² of its foreign elements on the face, through all the doses (in unlimited growth, the precursor's) of the last cycle, or of most of the last ones where they swing. One usually is after some dose, so a real film may be impure. Growth doesn't count as self-limited where a longer dose of the precursor, or of a co-reactant with Al or Zn, was found to raise the deposit steeply, to several layers. All four functionals put every checked deposition from a halide, a carbonyl or RuO4 too far uphill, by about half of its enthalpy's mean size, so a lack of growth, or etching, may be false even where they agree. This model missed our pass mark against published processes (70% of each outcome right, and temperatures within 50 K, better than guessing their median and 75% in order). So did an earlier version, whose cases guided its changes. It ran at its own doses, on flat faces, and is fitted to no case, but wasn't built blind to any. Growth counted, self-limited or not, at any temperature that the paper tried, unless one foreign solid stayed favoured. The figures are rev-vdW-DF2's. Its new cases are too few for a pass. Of 6 processes that grew the metal, it grew it in 3, but all of those are just old cases with one more dose. In 6 that grew an oxide or a nitride, it grew no metal, but nothing else either. For 7 precursors, its temperatures of decomposition were a mean 219 K from the published ones (42% of the absolute temperature; +162 K with its sign), or 120 K (23%; +40 K) if their carbon can become graphite, against 85 K for guessing their median. Many of the published ones are only upper bounds, and one is disputed. On the old cases, which are no test of the changes, it grew the metal in 19 of the 24 that did (RPBE in 4, and rev-vdW-DF2 in 2 if every adsorbate crowds every other), and wrongly in 3 of the 11 that didn't. It was off by 78 K (16%; +58 K) in 18 lowest reported temperatures of growth, against 47 K for guessing, and by 267 K (50%; +255 K) in 8 of decomposition, or 126 K (24%; +37 K) with graphite, against 86 K. Temperatures outside 50 to 650 °C count as those ends, and without graphite 9 of the 15 precursors didn't decompose below 650 °C. Most of the processes that grew the metal burn the ligands of Ru, Rh or Ir, and none confirms the model's growth from a chloride, or of a silicide or an aluminide. The model also missed our pass mark on published processes for Co, Cu, Ni, Pt, W and four nitrides, with no silicide or aluminide among them. They were listed beforehand, but the model was then changed after runs on closely related cycles, and a few weren't calculated. In rev-vdW-DF2 it grew the metal in 13 of 15 that did (7 if every adsorbate crowds every other, and 4 in RPBE), though two of those were only a Cu precursor's own decomposition. The count stayed at 13 until more of nitrogen's steps were added, which made it 14, but that came after these results had been seen, so the gain is no test. It grew the metal in just 2 of 12 more that had been set aside as poorer tests. It grew a conducting nitride in 2 of 10 that did, and only from 450 °C. Of 28 that gave an oxide, another nitride or nothing, it wrongly grew the conductor in 11 (4 with that crowding), and nothing in 14. With O₂ or O₃ as the only co-reactant, all 12 processes of Co, Cu, Ni and W really gave oxides, but it gave the metal in 7. It was off by a mean 122 K (23% of the absolute temperature; +89 K with its sign) in 11 lowest reported temperatures of growth, most of all on the nitrides, against 79 K for guessing their median. In 11 temperatures of decomposition, many only bounds and none on Cu or Ni, it was off by 264 K (51%; +264 K), or 135 K (26%; +84 K) with graphite, against 66 K. Those figures count as 650 °C the 2 that didn't grow below that, and the 7 that didn't decompose (1 with graphite)."], "members": [{"member": "Mo((CH3)3CN)2(N(CH3)2)2", "note": "Any metal from the precursor by itself grows at this compound face's rates, though it would soon cover the face, so such growth may be false. The precursor's carbon has no sink in the model's main runs, so any that stays shuts the face, and limits the growth by assumption. A lack of deposition by the precursor alone, or a window's upper end, is therefore no sign that it's stable. In the other limit, if its carbon can also become graphite with no barrier, which may be too easy, the precursor alone first goes on depositing at 475 °C in rev-vdW-DF2. Only bare C atoms and chains become graphite, so any other fragments can jam the face, and delay that by over 100 K. Near or below the simulated amounts of N*, DFT's layers rebuild the face or react, so their saturation is unsure, and a real face may go on reacting.", "rev-vdW-DF2": 0.0, "r²SCAN+rVV10": 0.0, "optB88-vdW": 0.0, "RPBE": 0.0}, {"member": "Mo(C6H6)2", "note": "The precursor's carbon has no sink in the model's main runs, so any that stays shuts the face, and limits the growth by assumption. A lack of deposition by the precursor alone, or a window's upper end, is therefore no sign that it's stable. In the other limit, if its carbon can also become graphite with no barrier, which may be too easy, the precursor alone first goes on depositing at 500 °C in rev-vdW-DF2. Only bare C atoms and chains become graphite, so any other fragments can jam the face, and delay that by over 100 K. ", "rev-vdW-DF2": 0.0, "r²SCAN+rVV10": 0.0, "optB88-vdW": 0.0, "RPBE": 0.0}, {"member": "Mo(CO)6", "note": "Any metal from the precursor by itself grows at this compound face's rates, though it would soon cover the face, so such growth may be false. The precursor's carbon has no sink in the model's main runs, so any that stays shuts the face, and limits the growth by assumption. A lack of deposition by the precursor alone, or a window's upper end, is therefore no sign that it's stable. In the other limit, if its carbon can also become graphite with no barrier, which may be too easy, the precursor alone first goes on depositing at 450 °C in rev-vdW-DF2. Only bare C atoms and chains become graphite, so any other fragments can jam the face, and delay that by over 100 K. ", "rev-vdW-DF2": 0.0, "r²SCAN+rVV10": 0.0, "optB88-vdW": 0.0, "RPBE": 0.0}, {"member": "Mo(N(CH3)2)4", "note": "Any metal from the precursor by itself grows at this compound face's rates, though it would soon cover the face, so such growth may be false. The precursor's carbon has no sink in the model's main runs, so any that stays shuts the face, and limits the growth by assumption. A lack of deposition by the precursor alone, or a window's upper end, is therefore no sign that it's stable. In the other limit, if its carbon can also become graphite with no barrier, which may be too easy, the precursor alone first goes on depositing at 200 °C in rev-vdW-DF2. Only bare C atoms and chains become graphite, so any other fragments can jam the face, and delay that by over 100 K. In rev-vdW-DF2 at 300 °C a dose converts or removes nearly all of the main solid in the one layer within reach, so with a deeper reach it might go on.", "rev-vdW-DF2": 0.0, "r²SCAN+rVV10": 0.0, "optB88-vdW": 0.0, "RPBE": 0.0}, {"member": "MoBr4", "note": "Any metal from the precursor by itself grows at this compound face's rates, though it would soon cover the face, so such growth may be false. MoBr3 leaves as fast as its vapour pressure in the model allows at 375 and 425 to 450 °C in rev-vdW-DF2; 400 to 500 °C in r²SCAN+rVV10; 375 to 475 °C in optB88-vdW. That rate is an upper bound, and the pressure can be several powers of ten off, so any etching, onset or end of growth there is unsure. At 400 °C in rev-vdW-DF2 the cycles don't settle, but swing, and their mean is given. Such swings need the model's uniform layer, and may not be real.", "rev-vdW-DF2": 0.0, "r²SCAN+rVV10": 0.0, "optB88-vdW": 0.0, "RPBE": 0.0}, {"member": "MoCl4", "note": "MoCl3 leaves as fast as its vapour pressure in the model allows at 350 to 400 °C in rev-vdW-DF2; 350 to 425 °C in r²SCAN+rVV10; 375 to 425 °C in optB88-vdW. That rate is an upper bound, and the pressure can be several powers of ten off, so any etching, onset or end of growth there is unsure. At 350 °C in rev-vdW-DF2 the cycles don't settle, but swing, and their mean is given. Such swings need the model's uniform layer, and may not be real.", "rev-vdW-DF2": 0.0, "r²SCAN+rVV10": 0.0, "optB88-vdW": 0.0, "RPBE": 0.0}, {"member": "MoCl5", "note": "MoCl4 leaves as fast as its vapour pressure in the model allows at 50 to 75 °C in optB88-vdW. That rate is an upper bound, and the pressure can be several powers of ten off, so any etching, onset or end of growth there is unsure. In rev-vdW-DF2 at 200 to 400 °C a dose converts or removes nearly all of the main solid in the one layer within reach, so with a deeper reach it might go on.", "rev-vdW-DF2": 0.0, "r²SCAN+rVV10": 0.0, "optB88-vdW": 0.0, "RPBE": 0.0}, {"member": "MoF5", "note": "Any metal from the precursor by itself grows at this compound face's rates, though it would soon cover the face, so such growth may be false. MoF4 leaves as fast as its vapour pressure in the model allows at 100 to 150 °C in rev-vdW-DF2; 200 to 275 °C in r²SCAN+rVV10; 150 to 225 °C in optB88-vdW. That rate is an upper bound, and the pressure can be several powers of ten off, so any etching, onset or end of growth there is unsure. Growth counts as self-limited at 300 to 325 and 400 to 650 °C in r²SCAN+rVV10; 350 to 650 °C in optB88-vdW, though it's unlimited at a lower temperature. Only thresholds tell the two apart, so it may still rise in step with the dose. In rev-vdW-DF2 at 275 to 400 °C a dose converts or removes nearly all of the main solid in the one layer within reach, so with a deeper reach it might go on. Near or below the simulated amounts of F*, DFT's layers rebuild the face or react, so their saturation is unsure, and a real face may go on reacting.", "rev-vdW-DF2": 0.0, "r²SCAN+rVV10": 0.0, "optB88-vdW": 0.0, "RPBE": 0.0}, {"member": "MoF6", "note": "MoF5 leaves as fast as its vapour pressure in the model allows at 50 to 75 °C in r²SCAN+rVV10. That rate is an upper bound, and the pressure can be several powers of ten off, so any etching, onset or end of growth there is unsure. At 325 °C in optB88-vdW the cycles don't settle, but swing, and their mean is given. Such swings need the model's uniform layer, and may not be real. In rev-vdW-DF2 at 275 to 400 °C a dose converts or removes nearly all of the main solid in the one layer within reach, so with a deeper reach it might go on. Near or below the simulated amounts of F*, DFT's layers rebuild the face or react, so their saturation is unsure, and a real face may go on reacting.", "rev-vdW-DF2": 0.0, "r²SCAN+rVV10": 0.0, "optB88-vdW": 0.0, "RPBE": 0.0}, {"member": "MoH2Cp2", "note": "The precursor's carbon has no sink in the model's main runs, so any that stays shuts the face, and limits the growth by assumption. A lack of deposition by the precursor alone, or a window's upper end, is therefore no sign that it's stable. In the other limit, if its carbon can also become graphite with no barrier, which may be too easy, the precursor alone first goes on depositing at 625 °C in rev-vdW-DF2. Only bare C atoms and chains become graphite, so any other fragments can jam the face, and delay that by over 100 K.", "rev-vdW-DF2": 0.0, "r²SCAN+rVV10": 0.0, "optB88-vdW": 0.0, "RPBE": 0.0}, {"member": "MoI4", "note": "Any metal from the precursor by itself grows at this compound face's rates, though it would soon cover the face, so such growth may be false. MoI3 leaves as fast as its vapour pressure in the model allows at 400 to 500 °C in rev-vdW-DF2; 425 to 550 °C in r²SCAN+rVV10; 425 to 525 °C in optB88-vdW. That rate is an upper bound, and the pressure can be several powers of ten off, so any etching, onset or end of growth there is unsure. In rev-vdW-DF2 MoI4's dose is over 10,000 times its vapour pressure at 50 to 75 °C, so it would probably just condense there. The model doesn't let it, so any growth there may be false. Growth counts as self-limited at 525 to 550 °C in r²SCAN+rVV10, though it's unlimited at a lower temperature. Only thresholds tell the two apart, so it may still rise in step with the dose.", "rev-vdW-DF2": 0.0, "r²SCAN+rVV10": 0.0, "optB88-vdW": 0.0, "RPBE": 0.0}, {"member": "MoO2Br2", "note": "MoOBr2 or SiO leaves as fast as its vapour pressure in the model allows at 550 to 650 °C in rev-vdW-DF2; 375 °C in r²SCAN+rVV10; 550 to 650 °C in optB88-vdW; 425 to 550 °C in RPBE. That rate is an upper bound, and the pressure can be several powers of ten off, so any etching, onset or end of growth there is unsure. Near or below the simulated amounts of O*, DFT's layers rebuild the face or react, so their saturation is unsure, and a real face may go on reacting.", "rev-vdW-DF2": 0.0, "r²SCAN+rVV10": 0.0, "optB88-vdW": 0.0, "RPBE": 0.0}, {"member": "MoO2Cl2", "note": "MoOCl2 or SiO leaves as fast as its vapour pressure in the model allows at 550 to 650 °C in rev-vdW-DF2; 350 °C in r²SCAN+rVV10; 550 to 650 °C in optB88-vdW; 425 to 550 °C in RPBE. That rate is an upper bound, and the pressure can be several powers of ten off, so any etching, onset or end of growth there is unsure. Near or below the simulated amounts of O*, DFT's layers rebuild the face or react, so their saturation is unsure, and a real face may go on reacting.", "rev-vdW-DF2": 0.0, "r²SCAN+rVV10": 0.0, "optB88-vdW": 0.0, "RPBE": 0.0}, {"member": "MoOCl4", "note": "SiO leaves as fast as its vapour pressure in the model allows at 550 to 650 °C in rev-vdW-DF2; 550 to 650 °C in optB88-vdW; 425 to 475 °C in RPBE. That rate is an upper bound, and the pressure can be several powers of ten off, so any etching, onset or end of growth there is unsure. At 325 °C in RPBE the cycles don't settle, but swing, and their mean is given. Such swings need the model's uniform layer, and may not be real. Up to 400 °C the film is etched as MoOCl3 in only some functionals (225 to 400 °C in RPBE), so that may be their error. Near or below the simulated amounts of O*, DFT's layers rebuild the face or react, so their saturation is unsure, and a real face may go on reacting.", "rev-vdW-DF2": 0.0, "r²SCAN+rVV10": 0.0, "optB88-vdW": 0.0, "RPBE": 0.0}], "agreement": {"margin": 25.0, "all methods but RPBE": {"on_each_member's_sign": {"agree": 0, "disagree": 0, "too_close_to_tell": 14}, "on_each_pair's_order": {"agree": 0, "disagree": 0, "too_close_to_tell": 91}}, "all methods": {"on_each_member's_sign": {"agree": 0, "disagree": 0, "too_close_to_tell": 14}, "on_each_pair's_order": {"agree": 0, "disagree": 0, "too_close_to_tell": 91}}, "r²SCAN+rVV10 against rev-vdW-DF2": {"on_each_member's_sign": {"agree": 0, "disagree": 0, "too_close_to_tell": 14}, "on_each_pair's_order": {"agree": 0, "disagree": 0, "too_close_to_tell": 91}, "mean_difference": 0.0, "mean_absolute_difference_as_percent_of_the_mean_size": null, "mean_absolute_difference_in_changes_between_members_as_percent_of_their_mean_size": null}, "optB88-vdW against rev-vdW-DF2": {"on_each_member's_sign": {"agree": 0, "disagree": 0, "too_close_to_tell": 14}, "on_each_pair's_order": {"agree": 0, "disagree": 0, "too_close_to_tell": 91}, "mean_difference": 0.0, "mean_absolute_difference_as_percent_of_the_mean_size": null, "mean_absolute_difference_in_changes_between_members_as_percent_of_their_mean_size": null}, "RPBE against rev-vdW-DF2": {"on_each_member's_sign": {"agree": 0, "disagree": 0, "too_close_to_tell": 14}, "on_each_pair's_order": {"agree": 0, "disagree": 0, "too_close_to_tell": 91}, "mean_difference": 0.0, "mean_absolute_difference_as_percent_of_the_mean_size": null, "mean_absolute_difference_in_changes_between_members_as_percent_of_their_mean_size": null}}}]}